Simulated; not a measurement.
{"material": "P6₃/mmc Ti(0001) on P-3c1 Mg₄Ta₂O₉(0001)", "family": "metals on semiconductors and insulators", "design": {"substrate": "Mg4Ta2O9", "film": "Ti", "fit": 1}, "method": "One abrupt interface between two stoichiometric slabs in vacuum, at 0 K, with the film strained to the substrate. Indices are on the axes of each space group's standard setting. Each crystal was relaxed beforehand in r²SCAN+rVV10 in VASP. The learned potential PET-MAD ranked its faces and endings, and with D3 chose the arrangement, and but for magnetic metals and some other magnets set the film's thinning and inner displacements and each slab's far face, which DFT holds as they are. r²SCAN+rVV10 in our DFT code (PAW, 480 eV, dipole correction) relaxed up to 6 Å on each side of the interface, and the same atoms of each slab alone, for up to three pairs of endings. The values are those of the pair with the highest work of separation less the cost of its two cuts, which is the potential's less what the bare slabs gain in DFT. Band edges are those of the unstrained bulk crystals in HSE06, plus any spin–orbit shift from r²SCAN in VASP, lined up by the atoms' potentials in each slab's middle, and followed to the interface along any field there.", "check_against_measurements": {"summary": "The barriers were compared with published measurements on 249 pairs, whatever face was measured and with a pair's two barriers related by its measured gap, and were 0.45 eV off for electrons and 0.53 for holes (root mean square), with the largest misses on wide gaps. Their differences between two substrates under one metal beat predicting none, though for electrons only narrowly without the gaps of over 5 eV, but those between two metals on one substrate didn't: they were 0.44 eV off against 0.38, though 70% of those measured at 0.2 eV or more had the right sign. The works were compared with those of 62 pairs, mostly from liquid drops on ceramics or glass and then raised by 28% (the median by which the solid metals' calculated surface energies exceed their liquids' measured surface tensions), and were 0.76 J/m² too high on average, most of all on nitrides, SiC and diamond, and their differences were worse than predicting none (1.04 against 0.54 J/m²). The dipole is unchecked. Where two metals' barriers were calculated to differ by 0.65 eV or more, the measured difference was typically a third of that, so a ranking of metals is the calculation's, and may not hold in real contacts. The 25 electron barriers that were calculated at 0.6 eV or less, with 1.5 eV or more for holes, were 0.5 eV too low on average. About a fifth of the library was added after this comparison: most of its magnets, ordered alloys and semimetals, every crystal of over 24 atoms, and those with Pr, Nd or a noble gas. Eleven electron barriers with those metals, seven of them Cr's, were then 0.77 eV off, or 0.43 without Cr on BN, which was 2.2 eV too low. Three more were stopped unfinished.", "properties": {"electron barrier": {"bar": "missed, with an error in a change of substrate of 0.63 eV, against a bar of 0.40 and 1.31 for predicting no change", "least_change_taken_as_resolved": "0.65 eV"}, "hole barrier": {"bar": "missed, with an error in a change of substrate of 0.80 eV, against a bar of 0.40 and 1.71 for predicting no change", "least_change_taken_as_resolved": "0.8 eV"}}, "failed": {"a barrier's change between two metals on one substrate": "an error of 0.44 eV, against a bar of 0.40 and 0.38 for predicting no change", "work of separation": "an error in a change of 1.04 J/m², against a bar of 0.45 and 0.54 for predicting no change"}}, "known_limit": "Against measurements of liquid metals on crystals with a gap, this method's works of separation did worse than predicting no change. They are those of ideal, clean faces, and can be many times the measured ones, above all on diamond, SiC and nitrides.", "warnings": ["Only those faces of Mg₄Ta₂O₉ that have small cells were tried, so it may have one of lower energy.", "Nothing tests how far the two crystals would react in time, or whether this interface could be grown. Other faces, endings or oxygen contents can give very different values."], "caution": "Some of these results are doubtful; see the notes after them.", "substrate": {"formula": "Mg4Ta2O9", "space_group": "P-3c1", "lattice_lengths_A": [5.135, 5.135, 13.96], "face": "(0001)", "cells_in_the_ending": 1, "outer_planes_before_relaxing": "Mg, O₃ at 1.0 Å, Ta at 1.8 Å, Mg at 2.4 Å", "on_the_relaxed_bare_face": "each element's outermost atom lies at a depth of 0.0 Å for Mg, 0.3 Å for O and 1.2 Å for Ta", "hse06_gap_eV": 5.89, "r2scan_rvv10_gap_without_spin_orbit_coupling_eV": 4.82, "spin_orbit_coupling_included": true, "bare_ionisation_energy_eV": 6.44, "bare_electron_affinity_eV": 0.55}, "film": {"formula": "Ti", "space_group": "P6_3/mmc", "lattice_lengths_A": [2.93, 2.93, 4.638], "face": "(0001)", "cells_in_the_ending": 1, "outer_planes_before_relaxing": "Ti, Ti at 2.3 Å", "note": "The lattice lengths are the unstrained crystal's, and the bare levels the strained film's.", "bare_work_function_eV": 4.63}, "fit": "3 cells of Ti(0001) on 1 of Mg₄Ta₂O₉(0001), with [01-10] along [11-20], in 22.8 Å² and 60 atoms; the film is strained by +1.2% and +1.2% in the plane and −0.7% along its normal", "values": {"electron_barrier_eV": 0.33, "hole_barrier_eV": 5.56, "work_of_separation_J_per_m2": 2.26, "shortest_distance_across_A": 2.03, "interface_dipole_eV": 3.75}, "standard_errors": {}, "definitions": {"electron_barrier_eV": "The substrate's conduction edge less the Fermi level.", "hole_barrier_eV": "The Fermi level less the substrate's valence edge.", "work_of_separation_J_per_m2": "The energy to part the interface into two relaxed slabs, with the film still strained.", "shortest_distance_across_A": "The shortest distance between an atom of the substrate and one of the film.", "interface_dipole_eV": "How far joining raises the film's levels against the substrate's, from where a common vacuum level puts them."}, "search": ["the learned potential PET-MAD, with D3's dispersion, relaxed 32 placings, and has a work of separation of 2.59 J/m² for this one", "Mg₄Ta₂O₉ ends, before relaxing and in one cell of its face, in Mg, O₃ at 1.0 Å, Ta at 1.8 Å, Mg at 2.4 Å", "Ti ends, before relaxing and in one cell of its face, in Ti, Ti at 2.3 Å"], "other_endings": [], "bonding": "shortest distance across 2.03 Å (Ti–O, the film's atom first); contacts within 1.17 times their covalent radii and 0.7 Å of both atoms' shortest: Ti–O 13.1 per nm² at 2.03 Å", "structure": {"cell_A": [[5.135, 0.0, 0.0], [-2.568, 4.447, 0.0], [0.0, 0.0, 43.2]], "symbols": "Mg O O O Ta Mg O O O Mg Ta O O O Mg Mg O O O Ta Mg O O O Mg Ta O O O Mg Mg O O O Ta Mg O O O Mg Ta O O O Mg Ti Ti Ti Ti Ti Ti Ti Ti Ti Ti Ti Ti Ti Ti Ti", "substrate_atoms": 45, "positions_from_the_learned_potential_A": [[-0.0, 2.96, 6.61], [4.19, 1.39, 6.99], [1.68, 0.12, 6.99], [1.84, 2.93, 6.99], [2.57, 4.44, 7.82], [2.57, 1.48, 8.36], [3.32, 3.15, 9.31], [0.75, 1.3, 9.31], [1.07, 4.44, 9.31], [-0.0, 2.96, 10.18], [-2.57, 4.45, 10.8], [1.6, 3.02, 11.62], [-0.85, 4.32, 11.62], [-0.75, 1.55, 11.62], [2.57, 1.48, 12.58], [0.0, 2.96, 13.03], [0.97, 1.42, 13.98], [3.42, 0.13, 13.98], [3.32, 2.9, 13.98], [0.0, 0.0, 14.79], [2.57, 1.48, 15.46], [-0.74, 1.29, 16.29], [1.82, 3.16, 16.29], [1.49, 0.0, 16.29], [0.0, 2.96, 17.13], [0.0, 0.0, 17.79], [-1.6, 3.02, 18.6], [0.85, 4.32, 18.6], [0.75, 1.55, 18.6], [2.57, 1.48, 19.56], [0.0, 2.96, 20.01], [4.17, 1.42, 20.96], [1.72, 0.13, 20.96], [1.82, 2.9, 20.96], [2.57, 4.45, 21.85], [2.57, 1.48, 22.16], [3.21, 3.05, 23.32], [0.89, 1.26, 23.32], [3.6, 0.14, 23.33], [-0.0, 2.96, 24.09], [2.56, 4.45, 25.01], [1.54, 2.87, 25.46], [-0.7, 4.35, 25.46], [-0.86, 1.67, 25.46], [2.56, 1.48, 24.63], [-0.85, 1.48, 36.59], [-2.56, 4.45, 34.44], [-0.85, 1.49, 32.1], [-0.0, 0.0, 29.85], [-0.75, 1.39, 27.48], [1.71, 2.96, 36.59], [2.57, 1.48, 34.44], [1.72, 2.97, 32.1], [2.57, 1.49, 29.75], [1.73, 3.1, 27.47], [-0.85, 4.44, 36.59], [0.01, 2.96, 34.44], [1.72, 0.0, 32.1], [0.0, 2.97, 29.79], [-0.99, 4.4, 27.48]], "relaxed_positions_A": [[-0.0, 2.96, 6.61], [4.19, 1.39, 6.99], [1.68, 0.12, 6.99], [1.84, 2.93, 6.99], [2.57, 4.44, 7.82], [2.57, 1.48, 8.36], [3.32, 3.15, 9.31], [0.75, 1.3, 9.31], [1.07, 4.44, 9.31], [-0.0, 2.96, 10.18], [-2.57, 4.45, 10.8], [1.6, 3.02, 11.62], [-0.85, 4.32, 11.62], [-0.75, 1.55, 11.62], [2.57, 1.48, 12.58], [0.0, 2.96, 13.03], [0.97, 1.42, 13.98], [3.42, 0.13, 13.98], [3.32, 2.9, 13.98], [0.0, 0.0, 14.79], [2.57, 1.48, 15.46], [-0.74, 1.29, 16.29], [1.82, 3.16, 16.29], [1.49, 0.0, 16.29], [0.0, 2.96, 17.13], [0.0, 0.0, 17.79], [-1.6, 3.02, 18.6], [0.85, 4.32, 18.6], [0.75, 1.55, 18.6], [2.57, 1.48, 19.56], [0.0, 2.96, 20.01], [4.17, 1.42, 20.96], [1.72, 0.13, 20.96], [1.82, 2.9, 20.96], [2.57, 4.45, 21.88], [2.57, 1.48, 22.17], [3.22, 3.05, 23.33], [0.88, 1.27, 23.33], [3.6, 0.13, 23.33], [-0.0, 2.96, 24.14], [2.57, 4.45, 25.05], [1.55, 2.87, 25.49], [-0.69, 4.36, 25.49], [-0.86, 1.67, 25.49], [2.57, 1.48, 24.64], [-0.86, 1.48, 36.55], [-2.57, 4.44, 34.39], [-0.85, 1.48, 32.05], [0.0, 0.0, 29.85], [-0.77, 1.39, 27.5], [1.71, 2.96, 36.55], [2.57, 1.48, 34.39], [1.71, 2.97, 32.05], [2.57, 1.49, 29.71], [1.75, 3.09, 27.5], [-0.86, 4.44, 36.55], [0.0, 2.96, 34.39], [1.71, 0.0, 32.05], [0.0, 2.97, 29.76], [-0.98, 4.41, 27.5]], "largest_force_eV_per_A": 0.099}, "notes_on_the_results": {"warnings": ["The slab of Mg₄Ta₂O₉ carries a field, by which its levels are put 0.25 eV lower at the interface than in its middle. The values are less sure for that.", "The joined cell has rearranged, moving an atom of Mg in Mg₄Ta₂O₉ by 1.9 Å, and another search could end elsewhere."]}, "run_times": ["structure search with the learned potential PET-MAD and D3 (60 atoms): 119 s on 16 vCPUs (AMD EPYC).", "r²SCAN+rVV10 potentials and edges of a bulk crystal in our DFT code (30 atoms): 8 s on 16 vCPUs (AMD EPYC).", "HSE06 band edges of a bulk crystal in our DFT code (30 atoms): 26 s on 60 vCPUs (AMD EPYC).", "r²SCAN+rVV10 relaxation of a slab in our DFT code (60 atoms): 542 s on 16 vCPUs (AMD EPYC).", "r²SCAN+rVV10 single point of a slab in our DFT code (60 atoms): 1,320 s on 16 vCPUs (AMD EPYC).", "r²SCAN+rVV10 relaxation of a slab in our DFT code, 2 runs (15 to 45 atoms): 35 to 41 s each on 16 vCPUs (AMD EPYC).", "r²SCAN+rVV10 single point of a slab in our DFT code, 2 runs (15 to 45 atoms): 15 to 43 s each on 16 vCPUs (AMD EPYC)."]}